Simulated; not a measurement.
{"property": "energy of a planar fault in a random alloy", "host": "Ir", "host_structure": "fcc", "alloy": "Ir(1−x)Rh(x) at x = 0.5", "fault": "midpoint of the slip by 1/6[1 1 -2] on (1 1 1)", "series": ["The midpoint of the slip by 1/6[1 1 -2] on (1 1 1) in fcc Ir(1−x)Rh(x)"], "definition": "The energy is the excess over the same cell before it slips, for each unit of area. The midpoint lies at or near the top of the slip's barrier. It's the mean over six planes, each slipped in turn, with no atoms changing places, and so with no segregation. The alloy is taken as random, in the host's structure, and needn't be stable so.", "method": "r²SCAN, with plane waves and PAW, in a leaning periodic cell of 72 atoms with no vacuum, and one fault in its 13 Å. The cell is a special quasirandom one of our own making, with as many guests in each plane, annealed so that their pairs, and the changes in those on slipping, are near a random alloy's. Its volume and atoms were relaxed. After each slip the atoms and the cell's height relaxed again, with each atomic plane's centre held sideways. The plane waves faded out smoothly about a cutoff of 570 eV, with Gaussian smearing of 0.2 eV, and energies are taken to zero width. It was relaxed on 3×3×2 k-points, and its energy is on 6×6×4. The DFT code's search for lower electronic states ran on each final structure, on the coarser mesh, and included magnetic ones. PBEsol and RPBE repeated every slip as single points on r²SCAN's structures, at 360 and 360 eV. The structures were scaled by 0.996 for PBEsol and 1.011 for RPBE, which brings the pure host to that functional's own volume. There is no spin–orbit coupling, and no vibration or temperature. r²SCAN took 3 such cells, from different seeds, and the energy is their mean. The other methods took the first alone, and add r²SCAN's change from that to the mean. The details below are the first's.", "known_errors": "The energy of slip hasn't been checked against measurements. Denser k-meshes moved three metallic alloys' energies by about 2 mJ/m² or less, which is up to a third of a small one. Six pure metals in this short cell were within 3 mJ/m² of their own records, which is 16% for Ag. Dilute cells from different seeds can be alike, and then understate the error. ", "fault_energy_mJ_per_m2": {"r2SCAN": 599, "PBEsol": 625, "RPBE": 533}, "agreement": "The methods agree on the sign. They span 92, or 16% of their mean size.", "by_cell_r2SCAN_mJ_per_m2": [599, 599, 599], "by_slip_mJ_per_m2": {"r2SCAN": [592, 596, 600, 599, 605, 601], "PBEsol": [618, 621, 626, 625, 630, 627], "RPBE": [527, 531, 534, 534, 538, 534]}, "standard_deviation_of_single_slips_r2SCAN_mJ_per_m2": 4.6, "at_the_fault_r2SCAN": {"on_the_coarser_mesh_mJ_per_m2": 566, "expansion_along_the_normal_ang": 0.06, "bonds_across_a_plane": {"Ir–Ir": {"count": 6.0, "mean_ang": 2.67}, "Ir–Rh": {"count": 12.0, "mean_ang": 2.668}, "Rh–Rh": {"count": 6.0, "mean_ang": 2.669}}}, "before_the_slip_r2SCAN": {"a_ang": 3.823, "a_over_the_host's": 0.9942, "bonds_in_the_cell": {"Ir–Ir": {"count": 107.0, "mean_ang": 2.701}, "Ir–Rh": {"count": 218.0, "mean_ang": 2.703}, "Rh–Rh": {"count": 107.0, "mean_ang": 2.707}}, "mean_bader_charges_e": {"Rh": 0.07, "Ir": -0.07}, "cell_ang": [[8.11, -4.682, 0.0], [0.0, 9.364, 0.0], [0.0, 0.0, 13.243]], "atoms_ang": ["Rh 1.353 0.782 1.104", "Rh 2.701 3.120 1.105", "Ir 4.048 0.779 1.109", "Rh 5.406 3.117 1.102", "Rh 6.753 0.781 1.104", "Rh 0.010 7.797 1.094", "Ir 1.363 5.456 1.102", "Ir 2.701 -1.566 1.109", "Ir 4.058 5.456 1.099", "Ir 5.403 -1.550 1.102", "Rh 6.757 -3.901 1.102", "Ir -0.006 3.131 1.109", "Ir 2.713 1.559 3.308", "Rh 4.051 3.912 3.308", "Rh 5.402 1.554 3.312", "Rh 6.759 3.899 3.323", "Rh -0.008 6.238 3.318", "Rh 1.357 -0.772 3.306", "Rh 2.699 6.246 3.302", "Ir 4.054 -0.772 3.307", "Ir 5.408 -3.122 3.317", "Ir 6.757 -0.798 3.306", "Ir 0.011 1.560 3.312", "Ir 1.350 3.903 3.316", "Ir -0.007 -0.010 5.524", "Rh 1.354 2.341 5.513", "Rh 2.706 0.003 5.517", "Rh 4.063 2.348 5.522", "Rh 5.410 0.008 5.520", "Ir 6.762 2.352 5.511", "Ir -0.005 4.690 5.519", "Rh 1.340 7.017 5.525", "Ir 2.700 4.686 5.525", "Rh 4.055 -2.350 5.505", "Ir 5.410 4.683 5.517", "Ir 6.761 -2.345 5.520", "Ir 1.348 0.782 7.728", "Ir 2.698 3.108 7.727", "Ir 4.045 0.782 7.730", "Rh 5.408 3.114 7.715", "Rh 6.763 0.788 7.722", "Rh 0.004 7.808 7.725", "Ir 1.366 5.455 7.725", "Rh 2.700 -1.558 7.730", "Rh 4.051 5.447 7.725", "Rh 5.409 -1.553 7.733", "Ir 6.750 -3.897 7.722", "Ir -0.004 3.132 7.721", "Ir 2.712 1.553 9.920", "Rh 4.049 3.902 9.941", "Rh 5.404 1.546 9.934", "Rh 6.754 3.903 9.931", "Rh 0.004 6.244 9.926", "Ir 1.354 -0.775 9.942", "Ir 2.697 6.254 9.936", "Ir 4.060 -0.774 9.927", "Ir 5.402 -3.123 9.929", "Ir 6.758 -0.790 9.938", "Rh 0.001 1.558 9.933", "Rh 1.360 3.906 9.925", "Ir -0.008 -0.013 12.133", "Rh 1.349 2.343 12.142", "Rh 2.704 -0.002 12.140", "Rh 4.057 2.342 12.137", "Ir 5.410 0.006 12.136", "Rh 6.754 2.350 12.142", "Rh -0.003 4.687 12.142", "Ir 1.344 7.022 12.137", "Ir 2.706 4.691 12.139", "Rh 4.059 -2.349 12.144", "Ir 5.411 4.680 12.141", "Ir 6.763 -2.343 12.135"]}, "run_times": ["r²SCAN relaxation of the perfect crystal, in the DFT code (1 atoms): 14 s on 8 vCPUs (AMD EPYC).", "r²SCAN relaxation and single point of the perfect alloy, in the DFT code, 3 runs (72 atoms): 1,077 to 1,250 s each on 16 vCPUs (AMD EPYC).", "r²SCAN relaxation and single point of the alloy, slipped on one plane, in the DFT code, 18 runs (72 atoms): 824 to 1,456 s each on 16 vCPUs (AMD EPYC).", "PBEsol search for the perfect crystal's volume, in the DFT code (1 atoms): 5 s on 8 vCPUs (AMD EPYC).", "PBEsol single points on r²SCAN's structures, in the DFT code, 7 runs (72 atoms): 217 to 412 s each on 16 vCPUs (AMD EPYC).", "RPBE search for the perfect crystal's volume, in the DFT code (1 atoms): 4 s on 8 vCPUs (AMD EPYC).", "RPBE single points on r²SCAN's structures, in the DFT code, 7 runs (72 atoms): 226 to 341 s each on 16 vCPUs (AMD EPYC)."]}